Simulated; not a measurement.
{"formula": "Y4Si3S12", "space_group": "P2_1/c", "property": "orbital make-up of the electronic states", "method": {"name": "r²SCAN, with Löwdin's projections of the states", "program": "our DFT code", "known_error": "In our tests on 61 crystals, our DFT code and VASP agreed within 0.05 eV on a centre and 1 point on a share nine times in ten, but another choice of orbitals often changes a share by 10 to 60% of itself, and typically moves a centre by 0.1 eV, or by 0.3 for an early metal's d and 0.7 for a metal's p."}, "notes": ["Our DFT code projects the states on free atoms' orbitals, made orthogonal by Löwdin's method, and our own script averages over energy, so counts and shares are approximate.", "A shell's centre is the mean energy of the middle 80% of its filled states, over all its element's atoms, and its marks are the means around their 10% and 90% points. Its count includes its share of the bonds, so a formally empty shell has one too.", "Energies are from the valence-band top, and states are counted down to −17 eV. A shell may have gaps between its marks, so its centre is a mean and needn't be a level. Weight in a distant band can pull a mark far out, and the centre too.", "The shares of the highest filled and the lowest empty state are means over any states that are degenerate with them. Those within 0.3 eV can differ, since a flatter band nearby can outweigh that state.", "The rest of the states lies in shells that aren't named, such as most elements' outer s, or in no orbital, as between the atoms. Most metals' empty p shells aren't projected on, so their neighbours' counts and shares take in part of that weight.", "The d shell of Y is wide enough to take in part of the neighbours' states, so its weight in the filled states can be too high.", "The remaining notes are on the crystal's structure and ground state.", "The gap in r²SCAN is typically 20 to 30% too narrow, by our tests."], "caution": "The crystal's structure or ground state is in some doubt; see the notes after the results.", "values": {"filled_shells": {"Y 4d": {"electrons_per_atom": 1.6, "centre_eV": null, "lower_mark_eV": null, "upper_mark_eV": -0.8}, "Si 3p": {"electrons_per_atom": 2.2, "centre_eV": null, "lower_mark_eV": null, "upper_mark_eV": -2.8}, "S 3p": {"electrons_per_atom": 4.7, "centre_eV": -2.24, "lower_mark_eV": -4.8, "upper_mark_eV": -0.6}}, "shares_within_0.3_eV_of_the_valence_band_top_percent": {"S 3p": 90, "Y 4d": 6, "the rest": 3}, "shares_within_0.3_eV_of_the_conduction_band_bottom_percent": {"Y 4d": 72, "S 3p": 12, "Si 3p": 2, "the rest": 14}, "shares_of_the_highest_filled_state_percent": {"S 3p": 91, "Y 4d": 6, "the rest": 3}, "shares_of_the_lowest_empty_state_percent": {"Y 4d": 72, "S 3p": 10, "Si 3p": 1, "the rest": 16}}, "structure": {"cell": {"a": 9.898, "b": 11.045, "c": 17.18, "beta": 110.77}, "sites": [["Y", "4e", 0.0163, 0.0179, 0.1253], ["Y", "4e", 0.1055, 0.6256, 0.1338], ["Y", "4e", 0.3153, 0.6502, 0.9411], ["Y", "4e", 0.4694, 0.2384, 0.2897], ["Si", "4e", 0.0248, 0.2154, 0.7331], ["Si", "4e", 0.2577, 0.6191, 0.5599], ["Si", "4e", 0.3992, 0.0509, 0.6187], ["S", "4e", 0.0654, 0.5432, 0.8139], ["S", "4e", 0.0976, 0.7418, 0.487], ["S", "4e", 0.1051, 0.2115, 0.8637], ["S", "4e", 0.1573, 0.6647, 0.3134], ["S", "4e", 0.1833, 0.0554, 0.0264], ["S", "4e", 0.188, 0.22, 0.1918], ["S", "4e", 0.1931, 0.0238, 0.5262], ["S", "4e", 0.2653, 0.6525, 0.6838], ["S", "4e", 0.382, 0.5239, 0.2295], ["S", "4e", 0.4463, 0.0641, 0.4062], ["S", "4e", 0.4587, 0.6571, 0.5527], ["S", "4e", 0.4784, 0.2276, 0.628]], "relaxed_in": "r²SCAN", "starting_structure": "a guess, made by putting other elements into another crystal's structure, and relaxing or resizing it with learned potentials"}, "ground_state": {"method": "r²SCAN", "program": "our DFT code", "energy_above_hull_meV_per_atom": 0, "magnetic_order": "none"}, "notes_on_the_results": {"notes": ["Part of Y 4d lies far down, among the s bands, which pull its lower mark down to −11.7 eV, and can pull its centre too, which comes out at −3.32 eV, so neither is given as a value.", "Part of Si 3p lies far down, among the s bands, which pull its lower mark down to −12.4 eV, and can pull its centre too, which comes out at −6.85 eV, so neither is given as a value.", "The remaining notes are on the crystal's structure and ground state.", "Learned potentials relaxed some other structures of this formula and put them higher, and DFT didn't calculate them, so one may still be lower."]}, "run_times": {"this_property": ["Our DFT code, r²SCAN single point with density of states (76 atoms, 3×3×3 k-mesh, 120-point k-mesh for the density of states): 14 min on 16 vCPUs (Intel Xeon)."]}}